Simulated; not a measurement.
{"formula": "YAgP2S6", "space_group": "P-31c", "property": "effective masses", "method": {"name": "r²SCAN+rVV10 without spin–orbit coupling or phonons, as the bare bands' conductivity masses, averaged over each edge's carriers at 300 K", "program": "The DFT code and BoltzTraP2 26.3.1", "known_error": "In our tests against HSE06 with spin–orbit coupling, r²SCAN's mean masses were 8% off for the electrons of 12 semiconductors and 13% off for the holes of nine, which were mostly too light."}, "notes": ["A carrier's mass is the harmonic mean over directions.", "The distance to the next band is the least at one k-point, among the states within 0.1 eV of the edge.", "Coordinates of k are in the reciprocal axes of the conventional cell.", "The remaining notes are on the crystal's structure and ground state.", "r²SCAN+rVV10 puts Cu's and Ag's filled d levels too high, so such a compound's gap is typically 0.6 to 1.1 eV too narrow, and can close."], "values": {"electron_mass_mₑ": 1.4, "electron_masses_by_direction_mₑ": {"in the ab plane": 0.97, "along c": 21}, "electron_density_of_states_mass_mₑ": 5.0, "effective_density_of_conduction_states_at_300_K_per_cm3": 2.8e+20, "conduction_bottom_at": "near k = (0.64, −0.29, 0.11)", "distance_to_the_next_conduction_band_eV": 0.0, "hole_mass_mₑ": 2.7, "hole_masses_by_direction_mₑ": {"in the ab plane": 2.5, "along c": 3.2}, "hole_density_of_states_mass_mₑ": 6.9, "effective_density_of_valence_states_at_300_K_per_cm3": 4.6e+20, "valence_top_at": "near k = (0.22, 0.22, 0.15)", "distance_to_the_next_valence_band_eV": 0.0}, "structure": {"cell": {"a": 6.312, "c": 13.005}, "sites": [["Ag", "2c", "1/3", "2/3", 0.25], ["Y", "2a", 0, 0, 0.25], ["P", "4f", "1/3", "2/3", 0.664], ["S", "12i", 0.0289, 0.3555, 0.6193]], "relaxed_in": "r²SCAN+rVV10", "starting_structure": "a guess, made by putting other elements into another crystal's structure, and relaxing or resizing it with learned potentials"}, "ground_state": {"method": "r²SCAN+rVV10", "program": "dft", "energy_above_hull_meV_per_atom": 3, "magnetic_order": "none"}, "run_times": {"this_property": ["r²SCAN+rVV10 single point with band energies, 6 runs (20 atoms, 32 k-points): from 8 s (bands at 24 k-points) to 27 s (bands at 320 k-points) on 16 vCPUs (AMD EPYC), summing to 1.9 min.", "r²SCAN+rVV10 single point with band energies (20 atoms, 32 k-points, bands at 2 k-points): 13 s on 4 vCPUs (AMD EPYC).", "BoltzTraP2, band interpolation and Boltzmann transport (20 atoms, 7 bands, 406 irreducible k-points): 11 s on 4 vCPUs (AMD EPYC).", "Together these used 33 vCPU-minutes."]}}